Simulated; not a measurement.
{"series": "Adsorption of N2 on bare oxides", "what_changes": "the oxide", "about": "These values are gathered from the members' own records, and the series may have further members that aren't given here. A pair of members is compared in the methods that have both. The methods disagree on it if two put it in opposite orders, each by more than any stated margin, and it's otherwise too close to tell if one is within that margin. Signs are counted likewise. A percentage is null where the mean size is within the margin. Agreement between methods doesn't show that they're right.", "quantities": [{"quantity": "adsorption energy, in eV", "methods_and_checks": ["Plane-wave PAW DFT, with one adsorbate in a periodic slab's cell. A learned potential proposed the poses, r²SCAN+rVV10 relaxed the best, and the other functionals took its lowest structure, which they relaxed again on metals and left as it was elsewhere, so another form may be lower in them. Each value is for the lowest structure found in which the adsorbate stays whole, counted from the clean slab and the free adsorbate, and is negative for binding. A member that reacted in every start, or in effect in its lowest structure, is missing. Reactions weren't searched for and no barrier was calculated, so a member with no remark on a lower product may be only metastable too. Members can also differ in their cell, as each one's coverage shows, and unlike surfaces in their slab's thickness and in how fully they're ended."], "members": [{"member": "bare MgO(100)", "note": "0.7 per nm²; N bonded to the surface's Mg at 2.41 Å", "r²SCAN+rVV10": -0.2, "rev-vdW-DF2": -0.15, "RPBE-D3": -0.15, "HSE06-D3": -0.22, "ωB97M-V": -0.17}, {"member": "bare α-Al₂O₃(0001)", "note": "0.7 per nm²; N bonded to the surface's Al at 2.12 Å", "r²SCAN+rVV10": -0.49, "rev-vdW-DF2": -0.42, "RPBE-D3": -0.36, "HSE06-D3": -0.47, "ωB97M-V": -0.43}, {"member": "bare α-quartz SiO₂(0001), closed by siloxane bridges", "note": "0.7 per nm²; no bond to the surface; its class is unchecked against measurements", "r²SCAN+rVV10": -0.11, "rev-vdW-DF2": -0.11, "RPBE-D3": -0.13, "HSE06-D3": -0.14, "ωB97M-V": -0.12}, {"member": "bare anatase TiO₂(101)", "note": "0.9 per nm²; N bonded to the surface's Ti at 2.51 Å", "r²SCAN+rVV10": -0.34, "rev-vdW-DF2": -0.27, "RPBE-D3": -0.22, "HSE06-D3": -0.32, "ωB97M-V": -0.33}, {"member": "bare Cu₂O(111)", "note": "0.8 per nm²; N bonded to the surface's Cu at 1.81 Å; counted from a metastable form of the clean slab; its own record has a doubt", "r²SCAN+rVV10": -0.74, "rev-vdW-DF2": -0.68, "RPBE-D3": -0.57, "HSE06-D3": -0.64, "ωB97M-V": -0.59}, {"member": "bare wurtzite ZnO(10-10)", "note": "0.7 per nm²; N bonded to the surface's Zn at 2.32 Å", "r²SCAN+rVV10": -0.31, "rev-vdW-DF2": -0.22, "RPBE-D3": -0.19, "HSE06-D3": -0.27, "ωB97M-V": -0.28}, {"member": "bare β-Ga₂O₃(010)", "note": "0.7 per nm²; N bonded to the surface's Ga at 2.29 Å; counted from a metastable form of the clean slab", "r²SCAN+rVV10": -0.4, "rev-vdW-DF2": -0.28, "RPBE-D3": -0.21, "HSE06-D3": -0.35, "ωB97M-V": -0.37}, {"member": "bare bixbyite Y₂O₃(111)", "note": "0.5 per nm²; N bonded to the surface's Y at 2.75 Å", "r²SCAN+rVV10": -0.3, "rev-vdW-DF2": -0.26, "RPBE-D3": -0.23, "HSE06-D3": -0.3, "ωB97M-V": -0.28}, {"member": "bare monoclinic ZrO₂(-111)", "note": "0.8 per nm²; N bonded to the surface's Zr at 2.58 Å", "r²SCAN+rVV10": -0.37, "rev-vdW-DF2": -0.3, "RPBE-D3": -0.22, "HSE06-D3": -0.35, "ωB97M-V": -0.36}, {"member": "bare bixbyite In₂O₃(111)", "note": "0.6 per nm²; no bond to the surface", "r²SCAN+rVV10": -0.24, "rev-vdW-DF2": -0.17, "RPBE-D3": -0.18, "HSE06-D3": -0.23, "ωB97M-V": -0.24}, {"member": "bare rutile SnO₂(110)", "note": "0.8 per nm²; N partly bonded to the surface's Sn at 2.56 Å", "r²SCAN+rVV10": -0.42, "rev-vdW-DF2": -0.31, "RPBE-D3": -0.24, "HSE06-D3": -0.41, "ωB97M-V": -0.44}, {"member": "bare hexagonal La₂O₃(0001)", "note": "0.8 per nm²; N bonded to the surface's La at 2.94 Å", "r²SCAN+rVV10": -0.21, "rev-vdW-DF2": -0.18, "RPBE-D3": -0.13, "HSE06-D3": -0.23, "ωB97M-V": -0.2}, {"member": "bare monoclinic HfO₂(-111)", "note": "0.8 per nm²; N bonded to the surface's Hf at 2.53 Å", "r²SCAN+rVV10": -0.4, "rev-vdW-DF2": -0.32, "RPBE-D3": -0.23, "HSE06-D3": -0.36, "ωB97M-V": -0.37}], "agreement": {"margin": 0.05, "all methods": {"on_each_member's_sign": {"agree": 13, "disagree": 0}, "on_each_pair's_order": {"agree": 42, "disagree": 0, "too_close_to_tell": 36}}, "rev-vdW-DF2 against r²SCAN+rVV10": {"on_each_member's_sign": {"agree": 13, "disagree": 0}, "on_each_pair's_order": {"agree": 56, "disagree": 0, "too_close_to_tell": 22}, "mean_difference": 0.0662, "mean_absolute_difference_as_percent_of_the_mean_size": 19.0, "mean_absolute_difference_in_changes_between_members_as_percent_of_their_mean_size": 21.0}, "RPBE-D3 against r²SCAN+rVV10": {"on_each_member's_sign": {"agree": 13, "disagree": 0}, "on_each_pair's_order": {"agree": 44, "disagree": 0, "too_close_to_tell": 34}, "mean_difference": 0.113, "mean_absolute_difference_as_percent_of_the_mean_size": 33.3, "mean_absolute_difference_in_changes_between_members_as_percent_of_their_mean_size": 41.1}, "HSE06-D3 against r²SCAN+rVV10": {"on_each_member's_sign": {"agree": 13, "disagree": 0}, "on_each_pair's_order": {"agree": 58, "disagree": 0, "too_close_to_tell": 20}, "mean_difference": 0.0185, "mean_absolute_difference_as_percent_of_the_mean_size": 8.4, "mean_absolute_difference_in_changes_between_members_as_percent_of_their_mean_size": 22.3}, "ωB97M-V against r²SCAN+rVV10": {"on_each_member's_sign": {"agree": 13, "disagree": 0}, "on_each_pair's_order": {"agree": 59, "disagree": 0, "too_close_to_tell": 19}, "mean_difference": 0.0269, "mean_absolute_difference_as_percent_of_the_mean_size": 9.1, "mean_absolute_difference_in_changes_between_members_as_percent_of_their_mean_size": 23.6}}}]}